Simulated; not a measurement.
{"property": "cleavage with guests", "host": "Cu", "host_structure": "fcc", "plane": "(1 1 1)", "guest": "Ge on Cu sites", "coverage": "4.52 per nm², which is 1 in 4 of the plane's own cells", "series": ["The cleavage of fcc Cu on (1 1 1), with guests on Cu sites, 1 in 4 cells", "The cleavage of fcc Cu on (1 1 1), with Ge on Cu sites"], "definition": "The guests lie in an ordered sheet at the cut. The work of separation is the energy to part the crystal at a cut, per unit area, and so is the sum of the two new faces' energies. The rigid one moves the two sides apart with no atom relaxed, and the traction is its slope with the opening. The relaxed work's change for each guest is the guest's energy on the new face less that in the crystal, which is the segregation energy in Rice and Wang's theory of embrittlement. A negative one weakens the crystal. The number of guests is fixed, as in a fast fracture, and every cell is neutral. The relaxed work takes them from their lowest form in the crystal to their lowest on a face, and the rigid one parts the crystal as it has relaxed around them. The rigid values are those of one cut. The cut one layer further along, or one that leaves the guests on the other half, can be weaker. Other defects of the same atoms in the crystal, such as an interstitial guest beside a vacancy, weren't searched, and may be lower. The z axis is the plane's normal, so a slab's upper face is (1 1 1).", "method": "r²SCAN in VASP 6.6.1 (a patched build), on 28 sites that are 14.4 Å thick, in a cell of 5.05 × 5.05 Å at 60°, with about 12.5 Å of vacuum once they're apart. The learned potential PET-MAD ranked the plane's cuts, of which r²SCAN's lowest was taken, and searched the clean faces for a reconstruction in this cell. It then relaxed the guest from the faces' outermost Cu sites, and from each sort of Cu site in the crystal, in 22 relaxations. r²SCAN relaxed the lowest forms, and every value and structure here is DFT's. In the crystal the plane's lattice and the cell's lean were held, and its height relaxed on the coarser mesh, so the traction at no opening isn't quite zero. The guest was given no moment of its own in its relaxations. Proposed forms in which a layer peels off, or a whole dense plane of a clean face slides onto other sites, were left out, since in a metastable crystal they begin another phase. The slab's middle, with 4 of its atoms, was held as in the crystal. The rest was relaxed on 36 k-points, and the energy is on 108 k-points, with Methfessel–Paxton smearing of 0.3 eV and, where its faces differ, a dipole correction. A relaxation had that only if the slab has a gap and its two vacuum levels differ by over 1 eV. The closed cell has the same points in the plane, and its cut was opened by lengthening its third vector, with fewer points along that as it opens, which can move the curve's tail by up to 3% of the work. All values are from plane waves to 600 eV and the PAW datasets Cu_GW and Ge_d_GW. Stresses were corrected for the basis's Pulay stress. The clean cells were run without spin. PBEsol, RPBE and r²SCAN+rVV10 repeated the key energies, and the traction at r²SCAN's peak, as single points on its structures, strained to their own lattices, but for r²SCAN+rVV10, which is on r²SCAN's. The other functionals had the starting moments of r²SCAN's magnetic states, and tried no others. Bader's charges are from critic2. Neighbours are listed out to 3.08 Å, or to 1.22 times the nearest one's distance if that is more, and gaps are those on the k-mesh. There is no spin–orbit coupling, zero-point motion or temperature.", "known_errors": "On the cases calculated so far, the main method missed its check against published measurements, most of them taken from abstracts or at second hand: against solutes' measured enthalpies of segregation to elements' surfaces, the sign was right in 63 of 69. The size was off by 85% (0.33 eV) at the median of 30, and typically 1.7 times the measured one, and the order was right in 87% of the pairs whose measurements differ by over 30%. In a few tests, a finer k-mesh, a thicker slab or single points in a second code, our DFT code, moved a guest's change in the relaxed work by about 0.01 eV, or under 1% of its cell's work. A harder search of 9 random cases moved none by over 0.01 eV. Those forms are included, but a face, or a guest on a site, may have a lower one too. The changes in the rigid work and the traction depend far more on the guest's form, and on how it lies to the cut: with N in AlN, two equally low forms give the first as 0.0 and −1.0 eV. ", "change_in_the_relaxed_work_eV_per_guest": {"r2SCAN": -0.87, "PBEsol": -0.81, "RPBE": -0.67, "r2SCAN+rVV10": -0.87}, "agreement_on_that_change": "The methods agree on the sign. They span 0.2 eV, or 25% of their mean size.", "change_in_the_relaxed_work_percent": {"r2SCAN": -20.1, "PBEsol": -17.9, "RPBE": -20.6, "r2SCAN+rVV10": -17.0}, "change_in_the_rigid_work_eV_per_guest": {"r2SCAN": -0.84, "PBEsol": -0.77, "RPBE": -0.64, "r2SCAN+rVV10": -0.84}, "change_in_the_peak_traction_percent": {"r2SCAN": -16.3, "PBEsol": -13.9, "RPBE": -14.7, "r2SCAN+rVV10": -15.1}, "agreement_on_the_traction's_change": "The methods agree on the sign. They span 2.4 percentage points, or 16% of their mean size.", "relaxed_work_of_separation_J_per_m2": {"with_guests": {"r2SCAN": 2.51, "PBEsol": 2.7, "RPBE": 1.767, "r2SCAN+rVV10": 3.09}, "clean": {"r2SCAN": 3.14, "PBEsol": 3.29, "RPBE": 2.22, "r2SCAN+rVV10": 3.72}}, "peak_traction_GPa": {"with_guests": {"r2SCAN": 18.6, "PBEsol": 20.4, "RPBE": 14.8, "r2SCAN+rVV10": 20.4}, "clean": {"r2SCAN": 22.2, "PBEsol": 23.7, "RPBE": 17.3, "r2SCAN+rVV10": 24.0}}, "cut": {"bonds_broken_in_the_cell": "12 Cu–Cu of 2.53 Å", "outermost_atoms": "4 Cu on both faces", "gap_between_its_atomic_planes_ang": 2.06}, "perfect_crystal_r2SCAN": {"space_group": "Fm-3m (225)", "conventional_cell_to_which_the_indices_refer": {"a_ang": 3.573}, "atoms": [{"element": "Cu", "neighbours_ang": "12 Cu at 2.527", "bader_charge_e": 0.0}]}, "guest_in_the_crystal_r2SCAN": {"distance_from_the_cut's_middle_ang": 1.06, "neighbours_ang": "6 Cu at 2.527, 6 Cu at 2.576", "bader_charge_e": 0.0, "expansion_along_the_normal_ang": 0.1, "starts_on_the_coarser_mesh": [{"start": "one of the search's", "ended": "as the one given"}], "structure": {"cell_ang": [[5.053, 0.0, 0.0], [2.527, 4.376, 0.0], [-2.527, -1.459, 14.546]], "atoms_ang": ["Cu 1.263 0.729 1.089", "Cu 2.528 1.459 3.143", "Cu 3.790 2.188 5.207", "Cu 5.054 2.918 7.265", "Cu 6.317 3.647 9.327", "Cu 7.572 4.372 11.390", "Cu 2.519 2.922 1.078", "Cu 3.790 3.646 3.143", "Cu 5.054 4.376 5.203", "Cu 6.317 5.105 7.265", "Cu 7.581 5.835 9.325", "Cu 8.844 6.574 11.390", "Cu 10.107 7.294 13.507", "Cu 3.790 0.720 1.078", "Cu 5.052 1.459 3.143", "Cu 6.317 2.189 5.203", "Cu 7.580 2.918 7.265", "Cu 8.844 3.648 9.325", "Cu 10.115 4.372 11.390", "Cu 11.370 5.106 13.507", "Cu 5.061 2.922 1.078", "Cu 6.317 3.647 3.141", "Cu 7.580 4.376 5.203", "Cu 8.844 5.106 7.261", "Cu 10.106 5.835 9.325", "Cu 11.370 6.565 11.378", "Cu 12.634 7.294 13.507", "Ge 8.844 5.106 13.507"]}}, "guest_on_a_face_r2SCAN": {"face": "upper", "height_over_the_host's_outermost_atom_ang": 0.19, "neighbours_ang": "6 Cu at 2.534, 3 Cu at 2.690", "bader_charge_e": -0.06, "work_function_eV": {"upper_face": 4.73, "lower_face": 4.84}, "starts_on_the_coarser_mesh": [{"start": "one of the search's", "ended": "as the one given"}], "structure": {"cell_ang": [[5.053, 0.0, 0.0], [2.527, 4.376, 0.0], [0.0, 0.0, 24.9]], "atoms_ang": ["Cu 1.263 0.728 6.299", "Cu 2.527 1.458 8.337", "Cu 3.790 2.187 10.388", "Cu 5.053 2.916 12.439", "Cu 6.317 3.646 14.510", "Cu 7.585 4.378 16.563", "Cu 2.527 2.916 6.297", "Cu 3.790 3.646 8.337", "Cu 5.052 4.376 10.388", "Cu 6.317 5.104 12.439", "Cu 7.580 5.834 14.497", "Cu 8.844 6.558 16.563", "Cu 10.107 7.293 18.631", "Cu 3.790 0.729 6.297", "Cu 5.053 1.458 8.337", "Cu 6.317 2.186 10.388", "Cu 7.580 2.916 12.439", "Cu 8.844 3.645 14.497", "Cu 10.102 4.378 16.563", "Cu 11.370 5.104 18.631", "Cu 5.053 2.916 6.297", "Cu 6.317 3.646 8.338", "Cu 7.581 4.376 10.388", "Cu 8.844 5.104 12.439", "Cu 10.107 5.834 14.497", "Cu 11.370 6.563 16.545", "Cu 12.634 7.293 18.631", "Ge 8.844 5.104 18.826"]}}, "clean_slab_r2SCAN": {"work_function_eV": 4.85, "largest_move_from_the_crystal's_sites_ang": 0.03}, "rigid_opening_with_guests_r2SCAN": {"columns": ["opening_ang", "energy_J_per_m2", "traction_GPa"], "rows": ["0 | 0.0 | 0.73", "0.25 | 0.256 | 16.1", "0.45 | 0.615 | 18.6", "0.65 | 0.98 | 17.5", "0.9 | 1.38 | 14.4", "1.4 | 1.94 | 8.41", "2.2 | 2.343 | 2.76", "apart | 2.541 | –"]}, "rigid_opening_clean_r2SCAN": {"columns": ["opening_ang", "energy_J_per_m2", "traction_GPa"], "rows": ["0 | 0.0 | -0.19", "0.25 | 0.274 | 18.7", "0.45 | 0.694 | 22.2", "0.65 | 1.133 | 21.2", "0.9 | 1.622 | 17.8", "1.4 | 2.318 | 10.5", "2.2 | 2.866 | 4.09", "apart | 3.148 | –"]}, "run_times": ["r²SCAN relaxation of the crystal, in VASP (1 atoms): 227 s on 16 vCPUs (AMD EPYC).", "a search of cuts and their faces on the learned potential PET-MAD (7 atoms): 66 s on 16 vCPUs (Intel Xeon).", "r²SCAN relaxation of a slab, in VASP (7 atoms): 104 s on 16 vCPUs (AMD EPYC).", "r²SCAN relaxation of a slab, from a shake, in VASP (7 atoms): 236 s on 16 vCPUs (AMD EPYC).", "a search of faces in a wider cell on the learned potential PET-MAD (28 atoms): 185 s on 16 vCPUs (AMD EPYC).", "r²SCAN relaxation of a slab, in VASP, 2 runs (28 atoms): 208 to 306 s each on 32 vCPUs (AMD EPYC, Intel Xeon).", "r²SCAN relaxation of a slab, from a shake, in VASP (28 atoms): 1,334 s on 32 vCPUs (AMD EPYC).", "a search of a guest's sites on the learned potential PET-MAD (28 atoms): 70 s on 16 vCPUs (Intel Xeon).", "r²SCAN single point of the closed cell, in VASP, 3 runs (28 atoms): 262 to 1,011 s each on 32 vCPUs (AMD EPYC, Intel Xeon).", "r²SCAN single point of a slab, in VASP, 4 runs (28 atoms): 342 to 851 s each on 32 vCPUs (AMD EPYC).", "r²SCAN single point of a partly opened cut, in VASP, 12 runs (28 atoms): 322 to 631 s each on 32 vCPUs (AMD EPYC, Intel Xeon).", "PBEsol relaxation of the crystal, in VASP (1 atoms): 38 s on 16 vCPUs (AMD EPYC).", "PBEsol single point of the closed cell, in VASP, 2 runs (28 atoms): 480 to 491 s each on 32 vCPUs (AMD EPYC).", "PBEsol single point of a slab, in VASP, 4 runs (28 atoms): 239 to 361 s each on 32 vCPUs (AMD EPYC).", "PBEsol single point of a partly opened cut, in VASP, 2 runs (28 atoms): 206 to 290 s each on 32 vCPUs (AMD EPYC).", "RPBE relaxation of the crystal, in VASP (1 atoms): 43 s on 16 vCPUs (AMD EPYC).", "RPBE single point of the closed cell, in VASP, 2 runs (28 atoms): 441 to 522 s each on 32 vCPUs (AMD EPYC).", "RPBE single point of a slab, in VASP, 4 runs (28 atoms): 289 to 376 s each on 32 vCPUs (AMD EPYC, Intel Xeon).", "RPBE single point of a partly opened cut, in VASP, 2 runs (28 atoms): 241 to 268 s each on 32 vCPUs (Intel Xeon).", "r²SCAN+rVV10 single point of the closed cell, in VASP, 2 runs (28 atoms): 730 to 982 s each on 32 vCPUs (AMD EPYC).", "r²SCAN+rVV10 single point of a slab, in VASP, 4 runs (28 atoms): 431 to 522 s each on 32 vCPUs (AMD EPYC, Intel Xeon).", "r²SCAN+rVV10 single point of a partly opened cut, in VASP, 2 runs (28 atoms): 475 to 602 s each on 32 vCPUs (AMD EPYC).", "r²SCAN relaxation of the crystal with its guest, in VASP (28 atoms): 498 s on 32 vCPUs (AMD EPYC)."]}